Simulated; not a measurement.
{"property": "binding of a point defect to a dislocation", "host": "Nb", "host_structure": "bcc", "dislocation": "1/2⟨111⟩ screw dislocation", "burgers_vector": "1/2⟨111⟩, 2.83 Å long", "line": "⟨111⟩", "defect": "Ar in place of Nb", "series": ["Substitutes for Nb, and its vacancy, at the 1/2⟨111⟩ screw dislocation in Nb, by defect", "Ar in place of Nb at the dislocations of Nb, by dislocation", "Substitutional Ar at the 1/2⟨111⟩ screw dislocation in bcc elements, by host"], "definition": "The defect's energy in the perfect crystal less that at its best place found at the core, each over the same cell without it, so that a positive value means attraction. The defect is defined by the atoms added and removed, and may take any shape.", "cell": "A periodic cell of 405 atoms, 8.5 Å long along the line, has two straight dislocations of opposite sign. Each lies 20 Å from the nearest other, and the cell was strained to cancel its mean normal stresses across the line, which leaves shear stresses of up to 0.1 GPa. One dislocation takes the defect.", "method": "Plane-wave PAW DFT in our DFT code, at 0 K, with no vibrations or spin–orbit coupling. Every run has a cutoff of 330 eV (the middle of its fade, and below the program's default for many elements) and Gaussian smearing of 0.25 eV. PBEsol relaxed the structures, at its own lattice. The values in r²SCAN and RPBE are single points on those, scaled to each one's own volume. Each supercell's energy follows our DFT code's search for lower electronic states, magnetic ones included. The reference is a perfect supercell of 216 atoms with the same length along the line. Forces are under 0.02 eV/Å, with the atoms over 11 Å across the line from the defect held, on a 1×1×2 k-mesh that is shifted by a quarter step. Half-shifted meshes of 2×2×7 and 3×3×7 in the two cells, run from the same moments with no new search, change PBEsol's binding by +0.07 eV, which is added to each method's value. They also decide between places within 0.08 eV.", "search": "At the core the learned potential PET-MAD made 31 relaxations, from unlike sites and from random leaps. DFT relaxed 6 structures: the lowest of those and some sites picked for their strain or bonding. The perfect crystal was searched likewise, with 1 in DFT.", "known_errors": "This kind of calculation narrowly missed its check against measurements. r²SCAN gave 9 of 13 bindings within a factor of 1.5 (median error 18%), while H in Al, N in Fe, O in Ta and Ag in Al were 36 to 70% too weak. Differences between like cases had 13 of 16 signs right, but a median error of 53%, where 50% was allowed. That covers only the hosts Al, Fe, Ni, Cu, Ag, Ta and W. In a test with embedded-atom potentials, this cell bound a vacancy 1% more strongly in W and 7% more strongly in Fe than a cell over twice as wide. In 5 DFT repeats, a line at least half as long again changed the binding by 0.015 eV (3%) on average. In 11 random cases, a search twice as wide and from another seed changed none by over 0.03 eV (3%). On nine bindings in Al, Cu, Mo and W, eight of them in smaller cells, r²SCAN in VASP differed by 0.012 eV (2%) on average, and by at most 0.035 eV (9%). On 27 in Al, Nb and Ta it differed by 0.029 eV (4%) on average, and most for Fe, whose moments differed too: by 0.12 eV (14%) in Ta, and by 0.23 eV in Nb, where our DFT code found no binding. In 58 tests of r²SCAN, PBEsol and RPBE on small cells, these settings gave forces within 0.5% of those at 600 eV with the default cores.", "binding_energy_eV": {"PBEsol": 0.57, "r²SCAN": 0.53, "RPBE": 0.6}, "agreement": "All find attraction. They span 0.07 eV, or 12% of their mean size.", "by_place": {"about": "PBEsol's binding at each unlike place that it relaxed, on the relaxations' mesh, plus the finer meshes' change of the best place's binding. So the other rows can be 0.1 eV off.", "columns": ["x from the core's middle (Å)", "y", "the clean site's volume (% over the crystal's)", "nearest atoms", "binding (eV)"], "rows": [[-0.9, -0.5, 2.8, "9 Nb at 2.64–3.30 Å", 0.57], [0.2, 1.4, 2.7, "8 Nb at 2.63–3.19 Å", 0.6], [-2.5, 1.5, 0.8, "9 Nb at 2.63–3.27 Å", 0.52], [10.0, -9.3, 0.1, "8 Nb at 2.61–3.23 Å", 0.08, "between the dislocations"], [1.4, 9.3, -0.6, "8 Nb at 2.59–3.17 Å", 0.02]]}, "structures_in_PBEsol": {"about": "Of the main states. Atoms are given in Å from the guest, with z along the line, and at the core y normal to {110}. The crystal's nearest neighbours are 2.83 Å apart. A Löwdin charge depends on its basis, and suits only a comparison of the two places.", "clean_core": {"atoms_unlike_the_crystal's_by_common_neighbour_analysis_in_2.83_ang_of_line": {"other": 3}}, "at_the_core": {"ang_from_the_core's_middle": 1.0, "clean_site's_Voronoi_volume_percent_over_the_crystal's": 2.8, "nearest_atoms": "9 Nb at 2.64–3.30 Å", "ang_off_its_site": 0.31, "host_atoms_that_moved_over_0.3_bonds": 0, "Lowdin_charge_e": 0.42, "moment_added_to_the_cell_muB": 0.0, "atoms": ["Ar 0.00 0.00 0.00", "Nb 1.12 2.23 0.87", "Nb 2.48 -0.13 -0.89", "Nb 1.08 -2.52 -0.35", "Nb -1.66 2.22 0.34", "Nb -0.33 -0.07 -2.85", "Nb -0.24 -0.24 2.88", "Nb -1.66 -2.44 1.14", "Nb -2.99 -0.12 -1.14", "Nb 2.58 -0.15 2.05", "Nb 1.14 2.32 -2.07", "Nb -1.68 -2.46 -1.74", "Nb -3.01 -0.14 1.74", "Nb 1.16 -2.53 2.50", "Nb -1.63 2.30 -2.50", "Nb 1.08 -2.43 -3.19", "Nb -1.59 2.18 3.18"]}, "in_the_perfect_crystal": {"nearest_atoms": "9 Nb at 2.61–3.25 Å", "ang_off_its_site": 0.62, "host_atoms_that_moved_over_0.3_bonds": 0, "Lowdin_charge_e": 0.49, "moment_added_to_the_cell_muB": 0.0, "atoms": ["Ar 0.00 0.00 0.00", "Nb 2.50 -0.48 0.60", "Nb -1.67 1.92 0.60", "Nb -0.28 -0.48 2.56", "Nb 1.12 1.94 -1.38", "Nb 1.12 1.94 1.59", "Nb -0.27 -0.45 -3.14", "Nb 1.07 -2.77 -1.29", "Nb -1.60 -2.76 0.59", "Nb -2.95 -0.45 -1.30", "Nb 2.47 -0.45 -2.30", "Nb -1.64 1.92 -2.30", "Nb 1.10 -2.82 1.57", "Nb -3.00 -0.46 1.57", "Nb -1.62 -2.79 -2.26", "Nb 2.41 -0.45 3.42", "Nb -1.60 1.86 3.42", "Nb 3.76 1.87 -0.36", "Nb -0.27 4.19 -0.36"]}}, "run_times": ["PBEsol relaxation of the host alone in the dipole's cell, with a search for lower electronic states, in our DFT code (405 atoms): 86 s on one H200.", "a search of a defect's sites and shapes, with the learned potential PET-MAD, 2 runs (216 to 405 atoms): 65 to 90 s each on 16 vCPUs (Intel Xeon).", "PBEsol relaxation of the defect in the dipole's cell, with a search for lower electronic states, in our DFT code, 6 runs (405 atoms): 84 to 96 s each on one H100.", "PBEsol single point of the host alone in the dipole's cell, on a finer mesh, in our DFT code (405 atoms): 27 s on one H200.", "PBEsol single point of the defect in the dipole's cell, on a finer mesh, in our DFT code, 3 runs (405 atoms): 32 to 34 s each on one H100.", "r²SCAN single point of the defect in the dipole's cell, with a search for lower electronic states, in our DFT code (405 atoms): 130 s on one H100.", "r²SCAN single point of the host alone in the dipole's cell, with a search for lower electronic states, in our DFT code (405 atoms): 124 s on one H100.", "RPBE single point of the defect in the dipole's cell, with a search for lower electronic states, in our DFT code (405 atoms): 72 s on one H100.", "RPBE single point of the host alone in the dipole's cell, with a search for lower electronic states, in our DFT code (405 atoms): 76 s on one H200.", "PBEsol relaxation of the host alone in the perfect supercell, with a search for lower electronic states, in our DFT code (216 atoms): 707 s on 16 vCPUs (AMD EPYC).", "PBEsol relaxation of the defect in the perfect supercell, with a search for lower electronic states, in our DFT code (216 atoms): 29 s on one H100.", "PBEsol single point of the host alone in the perfect supercell, on a finer mesh, in our DFT code (216 atoms): 22 s on one H200.", "PBEsol single point of the defect in the perfect supercell, on a finer mesh, in our DFT code (216 atoms): 22 s on one H100.", "r²SCAN single point of the defect in the perfect supercell, with a search for lower electronic states, in our DFT code (216 atoms): 41 s on one H100.", "r²SCAN single point of the host alone in the perfect supercell, with a search for lower electronic states, in our DFT code (216 atoms): 1,597 s on 16 vCPUs (AMD EPYC).", "RPBE single point of the defect in the perfect supercell, with a search for lower electronic states, in our DFT code (216 atoms): 25 s on one H100.", "RPBE single point of the host alone in the perfect supercell, with a search for lower electronic states, in our DFT code (216 atoms): 891 s on 16 vCPUs (AMD EPYC)."]}